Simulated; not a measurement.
{"formula": "Bi6MgNb3O18", "space_group": "P1", "property": "surface energy and band edges", "of": {"face": "(1 1 -3)", "terminations": ["2 O, with O at 0.46 Å beneath it as cut", "O, with O at 0.15 Å and O at 0.37 Å beneath it as cut"]}, "method": {"name": "r²SCAN on a slab", "program": "dft"}, "notes": ["The slab's two sides differ, so its energy and stress are their means, and any pair of numbers is in the order of the terminations.", "The slab is bare and stoichiometric. A learned potential (PET-OMat) chose its cut.", "The values leave out spin–orbit coupling.", "The remaining notes are on the crystal's structure and ground state.", "r²SCAN can choose the wrong magnetic order, or give one to a crystal that really has none."], "caution": "Some of these results are doubtful; see the notes after them.", "structure": {"cell": {"a": 5.419, "b": 5.507, "c": 13.266, "alpha": 90.53, "beta": 101.63, "gamma": 89.78}, "sites": [["Bi", "1a", 0, 0, 0], ["Bi", "1a", 0.0309, 0.5197, 0.196], ["Bi", "1a", 0.2471, 0.5107, 0.623], ["Bi", "1a", 0.4319, 0.4578, 0.9973], ["Bi", "1a", 0.5773, 0.9964, 0.1995], ["Bi", "1a", 0.7494, 0.0205, 0.6192], ["Mg", "1a", 0.332, 0.072, 0.7781], ["Nb", "1a", 0.1611, 0.0618, 0.434], ["Nb", "1a", 0.6564, 0.5651, 0.4313], ["Nb", "1a", 0.8243, 0.5766, 0.7821], ["O", "1a", 0.0106, 0.3143, 0.7251], ["O", "1a", 0.0915, 0.7856, 0.7218], ["O", "1a", 0.2338, 0.2763, 0.103], ["O", "1a", 0.2595, 0.7697, 0.1037], ["O", "1a", 0.3262, 0.0966, 0.9266], ["O", "1a", 0.3262, 0.1236, 0.6029], ["O", "1a", 0.3715, 0.3675, 0.4244], ["O", "1a", 0.4616, 0.8784, 0.4325], ["O", "1a", 0.5168, 0.4064, 0.7727], ["O", "1a", 0.6661, 0.8966, 0.7709], ["O", "1a", 0.6373, 0.6094, 0.6006], ["O", "1a", 0.6685, 0.5882, 0.2958], ["O", "1a", 0.7396, 0.2764, 0.1077], ["O", "1a", 0.7705, 0.7749, 0.1086], ["O", "1a", 0.9125, 0.3148, 0.479], ["O", "1a", 0.977, 0.8007, 0.4851], ["O", "1a", 0.968, 0.5688, 0.9189], ["O", "1a", 1.0097, 0.055, 0.2988]], "relaxed_in": "r²SCAN", "starting_structure": "a guess, made by putting other elements into another crystal's structure, and relaxing or resizing it with learned potentials", "slab": {"atoms": 168, "thickness_A": 18.7, "surface_cell": {"a": 7.71, "b": 16.28, "gamma": 96.6}}}, "values": {"mean_surface_energy_J_per_m2": null, "ionisation_energy_eV": null, "electron_affinity_eV": null}, "ground_state": {"method": "r²SCAN", "program": "dft", "energy_above_hull_meV_per_atom": 24, "magnetic_order": "ferromagnetic", "kind_of_order_is_decided_in_this_method": false}, "notes_on_the_results": {"notes": ["As cut, the slab seems to have an electric field inside, from a polar cut or from charge that passes between its sides, and it wasn't relaxed. Another termination of this face needn't have one. Such a field tilts a slab's levels, and makes its energy depend on its thickness. So its figures are unreliable, and none is given as a value.", "The cut breaks 8.0 Bi–O (2.18 to 2.60 Å), 3.2 Nb–O (1.96 to 2.42 Å) and 1.6 Mg–O (2.11 to 2.34 Å) bonds per nm², besides 2.4 Bi–O (2.76 to 2.95 Å) contacts, for the two new faces together.", "The remaining notes are on the crystal's structure and ground state.", "The magnetic order is undecided, since the lowest states are too close to rank with confidence.", "In r²SCAN, a gap as narrow as this crystal's is often half the real one, or less."], "on_the_method": {"known_error": "None applies, since it gives no value."}}, "run_times": {"this_property": ["The learned potential PET-OMat, first guess at the structure, which DFT may not use (28 atoms): 7 s on 4 vCPUs (AMD EPYC).", "The learned potential PET-OMat, screening and relaxations of candidate slabs, 5 runs: from 2.0 min (at most 96 atoms, 1 face) to 6.6 min (at most 200 atoms, 5 faces) on 16 vCPUs (AMD EPYC), summing to 19 min.", "r²SCAN single point, 33 runs (spin-polarised): from 35 s (28 atoms, 16 k-points, cell with vacuum) to 23 min (112 atoms, 32 k-points, cell with vacuum) on 16 vCPUs, summing to 4.4 h.", "r²SCAN single point, 3 runs (168 atoms, 32 k-points, spin-polarised, cell with vacuum): 24 to 39 min each on 32 vCPUs (Intel Xeon), summing to 94 min.", "r²SCAN relaxation in a fixed cell, 12 runs (spin-polarised, cell with vacuum): from 82 s (28 atoms, 20 k-points, 7 steps) to 41 min (112 atoms, 15 k-points, 17 steps) on 16 vCPUs, summing to 2.2 h.", "r²SCAN relaxation in a fixed cell (168 atoms, 15 k-points, spin-polarised, cell with vacuum, 19 steps): 45 min on 32 vCPUs (Intel Xeon).", "HSE06 single point with band energies (28 atoms, 24 k-points, bands at 4 k-points, spin-polarised): 2.6 min on 16 vCPUs (Intel Xeon).", "PBEsol+U single point (28 atoms, 9 k-points, spin-polarised): 26 s on 4 vCPUs (AMD EPYC).", "HSE06 single point, 4 runs (spin-polarised): from 93 s (28 atoms, 24 k-points) to 20 min (56 atoms, 8 k-points, cell with vacuum) on 16 vCPUs, summing to 41 min.", "HSE06 single point (112 atoms, 6 k-points, spin-polarised, cell with vacuum): 31 min on 32 vCPUs (Intel Xeon).", "r²SCAN single point with band energies, 3 runs (spin-polarised): from 10 s (28 atoms, 24 k-points, bands at 1 k-point) to 21 min (84 atoms, 50 k-points, bands at 22 k-points, cell with vacuum) on 16 vCPUs, summing to 22 min.", "r²SCAN single point with band energies (168 atoms, 32 k-points, bands at 17 k-points, spin-polarised, cell with vacuum): 25 min on 32 vCPUs (Intel Xeon).", "Together these used 233 vCPU-hours.", "These runs were for 8 cuts of its faces together."]}}